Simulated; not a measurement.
{"property": "how strain changes a point defect's energies", "host": "monoclinic ZrO2", "formula": "ZrO2", "defect": "N on a site of O paired with Sc on a site of Zr", "symbol": "N_O–Sc_Zr", "method": "Plane-wave PAW DFT, in a supercell of 144 sites with one k-point away from Γ, Gaussian smearing of 0.01 eV and no symmetry, at 0 K and without vibrations, dispersion or spin–orbit coupling. Each charge starts from its own lowest site, structure and spin, which a search of many sites, rebonded shapes and random moves had found in r²SCAN and HSE06, without strain and with an older build. HSE06 relaxed the atoms to 0.005 eV/Å without strain, and to 0.01 at each strain of the series. DD-r²SCAN and r²SCAN each moved the atoms again, without strain. Each method has its own lattice and elastic constants, and its cutoff's middle is 510 eV in HSE06, 570 eV in DD-r²SCAN and 570 eV in r²SCAN. DD-r²SCAN is a dielectric-dependent global hybrid on r²SCAN, whose 20.6% of exact exchange is the inverse of r²SCAN's optical permittivity. Each relaxed cell was searched for lower electronic states, with an open shell's net spin held. A strained one starts from the unstrained structure and magnetic order, so another form may come lower under strain. Dipoles come from the stress less the perfect supercell's, averaged over the defect's own symmetry. Charged formation energies have Kumagai and Oba's correction, with r²SCAN's static permittivity and its slope in the strain. Their dipoles take the band edge's own slope, in place of the program's estimated offset.", "known_error": "Against measurements, and as a share of their mean size, HSE06 missed the volumes of 12 dopants in Si, Ge, GaAs and diamond by 20% on average, the pressure shifts of 16 levels in Si, Ge, GaAs and InP by 19%, and the traceless dipoles of 6 defects in Si and diamond by 26%, with every clear sign right. Most of those levels' shifts are largely the band's own. No other host was checked, and so no oxide or nitride.", "definitions": "Strain and stress are positive in tension. The conventional cell's a lies along x and its b in the plane of x and y, and tensors are listed as xx, yy, zz, yz, xz and xy. The elastic dipole is minus the formation energy's slope in the strain, with the atoms' chemical potentials fixed. The relaxation volume is that energy's slope in the pressure, where 1 Å³ is 6.24 meV/GPa. It's the crystal's change of volume at a fixed number of sites. An atom's listed neighbours are only its nearest, and may leave out bonds that are over about a tenth longer. A charged defect's values depend on where its electrons go, and have the Fermi level tied to the valence band's top unless they name the conduction band. Where a strain splits either edge, dipoles and slopes take its mean, while the series takes the highest valence state and the lowest conduction one. Under biaxial strain the crystal is a film on the named plane with a free face, and under uniaxial stress a bar along the named direction with free sides, both by linear elasticity. The values hold only for the printed form and its copies under the host's symmetry. Any form on an unlike site or along an unlike bond wasn't strained, though it can lie close in energy and have slopes of the other sign.", "notes": ["At the charge +2: Another spin lay close in the search, so the spin is uncertain.", "At the charge -2: In the search this pair lay above its separated parts at every Fermi level, so it isn't bound, and would last only while they can't move.", "By the search it can also take the charge +3 and +4, at which it wasn't strained.", "All the methods share a supercell and k-point that needn't have the host's symmetry. Where an unpaired electron has nearly equal orbitals to choose from, that can pick one or turn the dipole."], "host_crystal": {"space_group": "P2_1/c", "a_b_c_Å": {"HSE06": [5.15, 5.197, 5.323], "DD-r²SCAN": [5.135, 5.199, 5.305], "r²SCAN": [5.153, 5.225, 5.33]}, "β_in_HSE06_degrees": 99.6, "volume_per_atom_Å3": {"HSE06": 11.71, "DD-r²SCAN": 11.65, "r²SCAN": 11.8}, "bulk_modulus_GPa": {"HSE06": 203, "DD-r²SCAN": 185, "r²SCAN": 176}, "elastic_constants_in_HSE06_GPa": {"C11": 344, "C12": 177, "C13": 107, "C15": 45, "C22": 393, "C23": 170, "C25": -6, "C33": 293, "C35": 1, "C44": 87, "C46": -10, "C55": 92, "C66": 130}, "band_gap_eV": {"HSE06": 5.3, "DD-r²SCAN": 6.02, "r²SCAN": 4.15}, "gap_under_pressure_meV_per_GPa": {"HSE06": -3.6, "DD-r²SCAN": 1.9, "r²SCAN": 0.8}, "dipole_to_add_per_unit_charge_for_the_conduction_band_in_HSE06_eV": [0.1, 3.7, -3.5, 0.0, -2.1, 0.0]}, "states": [{"charge": 2, "net_spin_μB": 0, "structure_in_HSE06": {"point_group_within_0.1_Å": "1", "in_words": "One Sc has 5 O at 2.03 to 2.13 Å, 1 N at 2.06 Å and 1 O at 2.44 Å, and lies 0.38 Å from a site of Zr, which in the perfect crystal has 7 neighbours at a mean 2.15 Å. One N lies between the sites, with 2 O at 1.44 Å, 1 Sc at 2.06 Å and 1 Zr at 2.36 Å. A site of O, which in the perfect crystal has 3 neighbours at a mean 2.08 Å, is empty, with 2 Zr at 2.18 to 2.27 Å and 1 Sc at 2.34 Å from its middle. The host's other largest moves are O by 0.73 Å and O by 0.63 Å.", "nearest_atoms_Å": ["Sc 1.08 -0.93 -0.15", "N -0.65 0.18 -0.32", "O -0.33 0.29 -1.72", "O -1.02 -1.22 -0.30", "O 1.50 -2.33 1.25", "O 1.89 -2.36 -1.44", "O 2.33 0.35 -1.25", "O 1.79 0.28 1.44", "Zr -2.28 1.82 0.12", "Zr 0.37 1.43 2.50"]}, "Bader_charges_and_volumes_in_HSE06": "Sc +2.09 e and 8.4 Å³; N -0.26 e and 10.0 Å³; the perfect host's O -1.36 e and 12.7 Å³; the perfect host's Zr +2.73 e and 9.8 Å³", "elastic_dipole_eV": {"HSE06": [4.4, -0.7, 2.6, -1.8, 5.7, 1.0], "DD-r²SCAN": [3.8, -1.7, 0.8, -1.8, 6.0, 0.6], "r²SCAN": [4.2, -1.3, 1.0, -1.7, 5.6, 0.6]}, "relaxation_volume_Å3": {"HSE06": 1.4, "DD-r²SCAN": 0.3, "r²SCAN": 0.7}, "relaxation_volume_with_the_Fermi_level_at_the_conduction_band_Å3": {"HSE06": 0.3, "DD-r²SCAN": 0.9, "r²SCAN": 0.9}, "slopes_of_the_formation_energy": {"meV_per_%_of_biaxial_strain": {"(0 0 1)": {"HSE06": 11, "DD-r²SCAN": 8, "r²SCAN": 2}}, "meV_per_%_of_strain_under_uniaxial_stress": {"[1 0 0]": {"HSE06": -14, "DD-r²SCAN": -12, "r²SCAN": -16}}}}, {"charge": 1, "net_spin_μB": 1, "structure_in_HSE06": {"point_group_within_0.04_Å": "1", "in_words": "One Sc has 6 O at 2.05 to 2.27 Å and 1 N at 2.12 Å, and lies 0.24 Å from a site of Zr, which in the perfect crystal has 7 neighbours at a mean 2.15 Å. One N has 1 O at 1.37 Å, 1 Sc at 2.12 Å and 1 Zr at 2.24 Å, and lies 0.87 Å from a site of O, which in the perfect crystal has 3 neighbours at a mean 2.08 Å. The host's other largest moves are O by 0.66 Å. The largest moments, in μB, are 0.68 on N and 0.14 on O.", "nearest_atoms_Å": ["Sc 0.67 -0.83 0.09", "N -0.68 0.80 -0.06", "O -0.52 0.43 -1.37", "O 1.25 -2.19 1.51", "O -1.18 -1.78 -0.27", "O 1.67 -2.22 -1.17", "O 2.07 0.47 -0.97", "O 1.54 0.41 1.72", "Zr -2.51 2.01 0.41"]}, "Bader_charges_and_volumes_in_HSE06": "Sc +2.12 e and 8.4 Å³; N -0.51 e and 12.2 Å³", "elastic_dipole_eV": {"HSE06": [3.8, -0.1, 1.7, -1.0, 3.1, -0.8], "DD-r²SCAN": [4.2, -0.4, 2.2, -1.2, 2.9, -1.1], "r²SCAN": [4.3, -0.3, 2.2, -1.1, 2.7, -0.9]}, "relaxation_volume_Å3": {"HSE06": 1.4, "DD-r²SCAN": 1.9, "r²SCAN": 2.1}, "relaxation_volume_with_the_Fermi_level_at_the_conduction_band_Å3": {"HSE06": 0.8, "DD-r²SCAN": 2.2, "r²SCAN": 2.2}, "slopes_of_the_formation_energy": {"meV_per_%_of_biaxial_strain": {"(0 0 1)": {"HSE06": -8, "DD-r²SCAN": -7, "r²SCAN": -8}}, "meV_per_%_of_strain_under_uniaxial_stress": {"[1 0 0]": {"HSE06": -20, "DD-r²SCAN": -27, "r²SCAN": -28}}}}, {"charge": -2, "net_spin_μB": 0, "structure_in_HSE06": {"point_group_within_0.1_Å": "1", "in_words": "One N has 3 Zr at 2.08 to 2.15 Å and 1 Sc at 2.21 Å, and lies on a site of O, which in the perfect crystal has 4 neighbours at a mean 2.21 Å. One Sc has 6 O at 2.08 to 2.36 Å and 1 N at 2.21 Å, and lies on a site of Zr, which in the perfect crystal has 7 neighbours at a mean 2.15 Å.", "nearest_atoms_Å": ["Sc 0.55 -0.76 -0.57", "N -0.56 0.76 0.58", "Zr 0.10 2.18 1.95", "O 2.32 0.29 -0.32", "Zr -2.05 -0.35 1.53", "O 1.76 -2.33 -1.37", "Zr -1.62 1.74 -1.02", "O 1.35 -1.52 1.28", "O -0.09 0.67 -2.10", "O -1.03 -1.98 0.38", "O -0.60 -1.89 -2.30"]}, "Bader_charges_and_volumes_in_HSE06": "N -1.73 e and 13.8 Å³; Sc +2.16 e and 8.3 Å³", "elastic_dipole_eV": {"HSE06": [9.1, 1.3, -1.3, 0.2, -0.6, 0.1], "DD-r²SCAN": [10.8, 0.8, 2.1, 0.2, -1.1, 0.0], "r²SCAN": [9.9, 0.5, 1.6, 0.1, -0.9, 0.0]}, "relaxation_volume_Å3": {"HSE06": 2.6, "DD-r²SCAN": 5.3, "r²SCAN": 5.0}, "relaxation_volume_with_the_Fermi_level_at_the_conduction_band_Å3": {"HSE06": 3.8, "DD-r²SCAN": 4.7, "r²SCAN": 4.7}, "slopes_of_the_formation_energy": {"meV_per_%_of_biaxial_strain": {"(0 0 1)": {"HSE06": -119, "DD-r²SCAN": -99, "r²SCAN": -91}}, "meV_per_%_of_strain_under_uniaxial_stress": {"[1 0 0]": {"HSE06": -91, "DD-r²SCAN": -110, "r²SCAN": -102}}}}], "levels": [{"transition": "(+2/+1)", "above_the_valence_band_eV": {"HSE06": 1.84, "DD-r²SCAN": 1.98, "r²SCAN": 0.95}, "growth_of_its_distance_from_the_valence_band_meV_per_GPa": {"HSE06": 0, "DD-r²SCAN": 10, "r²SCAN": 9}, "growth_of_its_distance_from_the_conduction_band_meV_per_GPa": {"HSE06": -3, "DD-r²SCAN": -8, "r²SCAN": -8}}, {"transition": "(+1/-2)", "notes": ["These charges' lowest forms are different centres, on unlike sites, along unlike axes or with their parts exchanged. So this level and its shifts hold only if the defect can move from one to the other."], "above_the_valence_band_eV": {"HSE06": 2.18, "DD-r²SCAN": 2.54, "r²SCAN": 1.39}, "growth_of_its_distance_from_the_valence_band_meV_per_GPa": {"HSE06": 3, "DD-r²SCAN": 7, "r²SCAN": 6}, "growth_of_its_distance_from_the_conduction_band_meV_per_GPa": {"HSE06": -6, "DD-r²SCAN": -5, "r²SCAN": -5}}], "agreement_of_the_methods": "Each of the defect's volumes and slopes has 3 methods. Of the 16 that aren't close to zero, they differ on the sign of 1 (the shift of (+2/+1) from the valence band), and their range is a median 42% of the largest size. They differ on the order of the charges' volumes.", "series_in_HSE06": {"hydrostatic_pressure": {"volume_change_%": [-1.5, 0.0, 1.5], "pressure_GPa": [2.91, 0.0, -3.05], "band_gap_eV": [5.294, 5.296, 5.311], "charge_+2": {"change_in_formation_energy_meV": [20, 0, -44], "the_same_at_the_conduction_band_meV": [16, 0, -14], "mean_distance_from_Sc_to_its_5_nearest_O_Å": [2.084, 2.09, 2.097], "mean_distance_from_N_to_its_2_nearest_O_Å": [1.441, 1.442, 1.443]}, "charge_+1": {"change_in_formation_energy_meV": [33, 0, -27], "the_same_at_the_conduction_band_meV": [31, 0, -12], "mean_distance_from_Sc_to_its_6_nearest_O_Å": [2.147, 2.159, 2.172], "mean_distance_from_N_to_its_1_nearest_O_Å": [1.371, 1.373, 1.374]}, "charge_-2": {"change_in_formation_energy_meV": [76, 0, -38], "mean_distance_from_N_to_its_3_nearest_Zr_Å": [2.098, 2.105, 2.112], "mean_distance_from_Sc_to_its_5_nearest_O_Å": [2.147, 2.154, 2.162]}, "(+2/+1)_above_the_valence_band_eV": [1.851, 1.838, 1.855], "(+1/-2)_between_different_centres_above_the_valence_band_eV": [2.196, 2.182, 2.178]}, "biaxial_strain_on_(0 0 1)": {"strain_%": [-2.0, -1.0, 0.0, 1.0, 2.0], "stress_GPa": [-8.19, -4.09, 0.0, 3.97, 7.74], "volume_change_per_unit_strain": 1.05, "band_gap_eV": [5.553, 5.396, 5.296, 5.226, 5.17], "rise_of_the_valence_top_beyond_its_mean_slope_meV": [-42, -12, 0, -10, -36], "charge_+2": {"change_in_formation_energy_meV": [-111, -36, 0, -17, -81], "the_same_at_the_conduction_band_meV": [403, 164, 0, -157, -333], "mean_distance_from_Sc_to_its_5_nearest_O_Å": [2.074, 2.082, 2.09, 2.098, 2.106], "mean_distance_from_N_to_its_2_nearest_O_Å": [1.438, 1.441, 1.442, 1.443, 1.444]}, "charge_+1": {"change_in_formation_energy_meV": [-35, -8, 0, -20, -65], "the_same_at_the_conduction_band_meV": [222, 92, 0, -91, -191], "mean_distance_from_Sc_to_its_6_nearest_O_Å": [2.15, 2.154, 2.159, 2.165, 2.172], "mean_distance_from_N_to_its_1_nearest_O_Å": [1.371, 1.372, 1.373, 1.373, 1.373]}, "charge_-2": {"change_in_formation_energy_meV": [309, 140, 0, -104, -182], "mean_distance_from_N_to_its_3_nearest_Zr_Å": [2.097, 2.101, 2.105, 2.108, 2.111], "mean_distance_from_Sc_to_its_5_nearest_O_Å": [2.127, 2.141, 2.154, 2.167, 2.18]}, "(+2/+1)_above_the_valence_band_eV": [1.915, 1.866, 1.838, 1.835, 1.854], "(+1/-2)_between_different_centres_above_the_valence_band_eV": [2.296, 2.231, 2.182, 2.154, 2.143]}, "uniaxial_stress_along_[1 0 0]": {"strain_%": [-1.0, 0.0, 1.0], "stress_GPa": [-2.3, 0.0, 2.43], "volume_change_per_unit_strain": 0.47, "band_gap_eV": [5.296, 5.296, 5.285], "charge_+2": {"change_in_formation_energy_meV": [14, 0, -19], "the_same_at_the_conduction_band_meV": [14, 0, -41], "mean_distance_from_Sc_to_its_5_nearest_O_Å": [2.087, 2.09, 2.093], "mean_distance_from_N_to_its_2_nearest_O_Å": [1.441, 1.442, 1.443]}, "charge_+1": {"change_in_formation_energy_meV": [23, 0, -21], "the_same_at_the_conduction_band_meV": [23, 0, -32], "mean_distance_from_Sc_to_its_6_nearest_O_Å": [2.157, 2.159, 2.162], "mean_distance_from_N_to_its_1_nearest_O_Å": [1.372, 1.373, 1.374]}, "charge_-2": {"change_in_formation_energy_meV": [95, 0, -89], "mean_distance_from_N_to_its_3_nearest_Zr_Å": [2.104, 2.105, 2.106], "mean_distance_from_Sc_to_its_5_nearest_O_Å": [2.152, 2.154, 2.158]}, "(+2/+1)_above_the_valence_band_eV": [1.847, 1.838, 1.836], "(+1/-2)_between_different_centres_above_the_valence_band_eV": [2.206, 2.182, 2.159]}}, "run_times": ["HSE06 relaxation and search for lower states of the perfect supercell, in the DFT code (144 atoms): 37 s on one H200.", "HSE06 relaxation and search for lower states, in the DFT code, 3 runs (144 atoms): 35 to 42 s each on one H100.", "HSE06 relaxations and searches for lower states under strain of the perfect supercell, in the DFT code, 2 runs (144 atoms): 54 to 107 s each on one H100.", "HSE06 relaxations and searches for lower states under strain of the perfect supercell, in the DFT code (144 atoms): 51 s on one H200.", "HSE06 relaxations and searches for lower states under strain, in the DFT code, 3 runs (144 atoms): 214 to 233 s each on one H100.", "DD-r²SCAN relaxation and search for lower states of the perfect supercell, in the DFT code (144 atoms): 49 s on one H200.", "DD-r²SCAN relaxation and search for lower states, in the DFT code, 3 runs (144 atoms): 46 to 62 s each on one H100.", "r²SCAN relaxation and search for lower states of the perfect supercell, in the DFT code (144 atoms): 147 s on 8 vCPUs (AMD EPYC).", "r²SCAN relaxation and search for lower states, in the DFT code, 3 runs (144 atoms): 278 to 376 s each on 8 vCPUs (AMD EPYC 9755)."]}